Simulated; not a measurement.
{"property": "segregation of a dopant, solute or vacancy to a planar fault", "host": "SiC", "host_structure": "zinc-blende", "fault": "intrinsic stacking fault on (1 1 1)", "guest": "P on a site of C, at a charge of +1", "series": ["Guests on sites of C at the intrinsic stacking fault on (1 1 1) in zinc-blende SiC"], "definition": "A segregation energy is that of the cell with the guest at a site, less that with it at the reference, 12.9 Å from the fault's middle. A negative one means that the fault binds the guest. The cell has a uniform background of opposite charge, and no free carriers. The record is for this charge alone, which needn't be the stable one. The fault is polar: in r²SCAN an electron's potential energy steps by +0.244 eV across it, as the height rises towards the cation face. So a positive guest lies 0.244 eV higher anywhere below the fault, until free carriers screen the step. Its energies are shifted to count from the crystal on the other side, with the repeated cell's own field taken out. Every method takes r²SCAN's step, so they agree more than they otherwise would. ", "method": "r²SCAN in VASP 6.6.1, with plane waves and PAW, in a fixed periodic cell of 264 sites, in which the faults lie 28 Å apart and the guest 10.7 Å from its images. The learned potential PET-MAD, which knows no charge, relaxed 24 starts, with the guest or its neighbours pushed off each site. r²SCAN relaxed every atom, from each ideal site, shaken and without symmetry. It took the PAW files C, Si and P, and our own optimiser moved the atoms. Any Bader charges are critic2's, on VASP's grid, and any moments are within the PAW spheres. The plane waves had a cutoff of 500 eV, with Gaussian smearing of 0.01 eV, and energies are taken to zero width. The k-mesh was 2×2×1, shifted off Γ. Each final structure was run with and without spin, unless it had closed shells and a gap of over 0.4 eV, and the lower state kept. HSE06 and PBEsol repeated the main sites as single points on r²SCAN's structures, at 500 and 500 eV. The structures were scaled by 1.001 for PBEsol, which brings the pure host to that functional's own volume. HSE06 began from r²SCAN's spin, at the one k-point (¼, ¼, ¼) and with a coarser grid for the orbitals, and its energies add r²SCAN's change from those to its own mesh and grid. There is no spin–orbit coupling, and no vibration or temperature. Neighbours are listed out to 2.30 Å, or to 1.22 times the nearest one's distance if that is more. The clean fault's and the perfect crystal's values are from smaller cells, with their own meshes and cutoffs. VASP's warning BRMIX is harmless where it comes from starting a charged cell with neutral atoms' densities.", "known_errors": "No segregation energy has been checked against a measurement. Wider or longer cells moved ten guests' energies by 0.003 eV (3%) on average, and at most by 0.019. A search with about three times the starts, and harder shakes, changed one of 32 cases drawn at random by over 0.01 eV: an interstitial H, by 0.08. None of those guests had a lone pair. Any checks and tests that are quoted were made in another program, our DFT code, on like cells. On 33 cases in semiconductors, the two programs' segregation energies differed on average by 0.005 eV (2%) in r²SCAN and 0.004 (2%) in HSE06, and at most by 0.04 of 1.5 eV.", "segregation_energy_on_the_site_nearest_the_fault's_middle_eV": {"r2SCAN": 0.151, "HSE06": 0.16, "PBEsol": 0.145}, "agreement": "The methods agree on the sign. They span 0.015, or 10% of their mean size.", "lowest_site_near_the_fault": {"height_ang": 4.72, "segregation_energy_eV": {"r2SCAN": -0.034, "HSE06": -0.041, "PBEsol": -0.033}}, "sites": [{"height_ang": -0.32, "segregation_energy_eV": {"r2SCAN": 0.151, "HSE06": 0.16, "PBEsol": 0.145}, "r2SCAN": {"without_the_guest": {"stacking": "hexagonal", "neighbours_ang": "3 Si at 1.886, 1 Si at 1.891"}, "neighbours_ang": "3 Si at 2.144, 1 Si at 2.153", "move_off_the_site_ang": 0.01, "bader_charge_e": -2.1, "gap_on_a_mesh_that_misses_the_band_edges_eV": 2.14}}, {"height_ang": 2.21, "segregation_energy_eV": {"r2SCAN": 0.006, "HSE06": 0.007, "PBEsol": 0.005}, "r2SCAN": {"without_the_guest": {"stacking": "hexagonal", "neighbours_ang": "3 Si at 1.885, 1 Si at 1.891"}, "neighbours_ang": "3 Si at 2.142, 1 Si at 2.161", "move_off_the_site_ang": 0.01, "bader_charge_e": -2.0, "gap_on_a_mesh_that_misses_the_band_edges_eV": 2.18}}, {"height_ang": -2.84, "segregation_energy_eV": {"r2SCAN": 0.236}, "r2SCAN": {"without_the_guest": {"stacking": "cubic", "neighbours_ang": "4 Si at 1.887"}, "neighbours_ang": "4 Si at 2.144", "move_off_the_site_ang": 0.02, "bader_charge_e": -2.1, "gap_on_a_mesh_that_misses_the_band_edges_eV": 2.0}}, {"height_ang": 4.72, "segregation_energy_eV": {"r2SCAN": -0.034, "HSE06": -0.041, "PBEsol": -0.033}, "r2SCAN": {"without_the_guest": {"stacking": "cubic", "neighbours_ang": "4 Si at 1.885"}, "neighbours_ang": "3 Si at 2.142, 1 Si at 2.152", "move_off_the_site_ang": 0.02, "bader_charge_e": -2.0, "gap_on_a_mesh_that_misses_the_band_edges_eV": 2.11}}, {"height_ang": 12.26, "segregation_energy_eV": {"r2SCAN": -0.002}, "r2SCAN": {"without_the_guest": {"stacking": "cubic", "neighbours_ang": "4 Si at 1.885"}, "neighbours_ang": "3 Si at 2.141, 1 Si at 2.147", "move_off_the_site_ang": 0.01, "bader_charge_e": -2.0, "gap_on_a_mesh_that_misses_the_band_edges_eV": 1.83}}, {"height_ang": -12.89, "role": "the reference", "stands_at_eV": 0.244, "r2SCAN": {"without_the_guest": {"stacking": "cubic", "neighbours_ang": "4 Si at 1.885"}, "neighbours_ang": "3 Si at 2.141, 1 Si at 2.147", "move_off_the_site_ang": 0.01, "bader_charge_e": -2.0, "gap_on_a_mesh_that_misses_the_band_edges_eV": 1.78}}], "clean_fault_r2SCAN": {"energy_mJ_per_m2": 17.3, "expansion_along_the_normal_ang": 0.017, "volume_for_each_site_ang3": 10.32}, "perfect_crystal_r2SCAN": {"space_group": "F-43m (216)", "unstrained_cell_to_which_the_indices_refer": {"a_ang": 4.354, "b_ang": 4.354, "c_ang": 4.354, "alpha": 90.0, "beta": 90.0, "gamma": 90.0}, "bulk_modulus_at_fixed_shape_and_sites_GPa": 228, "unstrained_gap_on_its_own_denser_mesh_eV": 1.73}, "structures_r2SCAN": {"about": "The atoms are those nearest the guest, in Å from it, with z along the fault's normal.", "cell_ang": [[9.236, -5.333, 0.0], [0.0, 10.665, 0.0], [0.0, 0.0, 27.668]], "at_a_height_of_-0.32_ang": ["P 0.000 0.000 0.000", "Si 1.746 1.007 0.732", "Si 0.001 -2.015 0.732", "Si -1.745 1.007 0.732", "Si 0.000 0.000 -2.153", "C -3.126 0.004 0.008", "C 1.568 2.706 0.008", "C 3.127 0.004 0.008", "C -1.559 -2.711 0.008", "C 1.560 -2.710 0.008", "C -1.567 2.706 0.008", "C 1.566 0.904 -2.570", "C 0.000 -1.808 -2.570", "C -1.565 0.904 -2.570", "C 1.567 0.904 2.579", "C 0.001 -1.809 2.579", "C -1.566 0.904 2.579", "Si 0.001 0.000 3.168"], "at_the_reference": ["P 0.000 0.000 0.000", "Si -1.745 -1.007 0.725", "Si 1.745 -1.007 0.725", "Si 0.000 2.015 0.725", "Si 0.000 0.000 -2.147", "C 1.562 2.709 0.006", "C 3.127 -0.001 0.007", "C 1.565 -2.708 0.006", "C -1.565 -2.708 0.007", "C -3.128 -0.001 0.006", "C -1.563 2.709 0.006", "C 1.567 0.905 -2.557", "C 0.000 -1.809 -2.557", "C -1.567 0.905 -2.557", "C -1.565 -0.903 2.570", "C 1.565 -0.903 2.570", "C 0.000 1.808 2.570"]}, "run_times": ["r²SCAN relaxation of the perfect crystal, in VASP (2 atoms): 102 s on 16 vCPUs (AMD EPYC).", "r²SCAN relaxation of a fault, with single points of it and of the perfect crystal, in VASP, 2 runs (22 to 40 atoms): 481 to 1,114 s each on 32 vCPUs (AMD EPYC).", "a search of a guest's sites and forms on the learned potential PET-MAD (264 atoms): 216 s on 16 vCPUs (AMD EPYC).", "r²SCAN runs of the wide cell without a guest, in VASP, 2 runs (264 atoms): 859 to 3,918 s each on 32 vCPUs (AMD EPYC, Intel Xeon).", "r²SCAN relaxation and single point of a guest at one site, in VASP, 6 runs (264 atoms): 2,770 to 4,723 s each on 32 vCPUs (AMD EPYC, Intel Xeon).", "HSE06 single points on r²SCAN's structures, in VASP, 4 runs (264 atoms): 1,933 to 2,420 s each on 32 vCPUs (AMD EPYC).", "PBEsol search for the perfect crystal's volume, in VASP (2 atoms): 15 s on 16 vCPUs (AMD EPYC).", "PBEsol single points on r²SCAN's structures, in VASP, 4 runs (264 atoms): 376 to 460 s each on 32 vCPUs (AMD EPYC)."]}